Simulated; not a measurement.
{"formula": "Fr2NaGaP2", "space_group": "Ibam", "property": "band gap", "method": {"name": "HSE06, without phonons or spin–orbit coupling, but for the values that name the coupling", "program": "dft", "known_error": "In our tests on 150 semiconductors to which it gave 1 to 4 eV, HSE06 missed the measured gap by 0.3 eV on average, and was up to about 1 eV too narrow in ionic ones."}, "notes": ["HSE06's band edges were sought on its k-mesh, at points where the ground state's bands lie at or near their edges, and where its own levels pointed to a narrower gap. So a place that symmetry doesn't fix is usually taken from those bands, and is only rough.", "The change that spin–orbit coupling makes to the gap is from HSE06 made self-consistent with it.", "Coordinates of k are in the reciprocal axes of the conventional cell.", "The remaining notes are on the crystal's structure and ground state.", "Nearly all the compounds of Fr from which the hull is built are copies of like elements' compounds, so a missing competing phase is likelier than usual."], "values": {"band_gap_eV": 1.77, "gap_type": "indirect, but nearly direct", "valence_top_at": "near k = (0, 1, 0.12)", "conduction_bottom_at": "Γ", "least_direct_gap_eV": 1.8, "least_direct_gap_at": "Γ", "band_gap_with_spin_orbit_eV": 1.75, "gap_type_with_spin_orbit": "direct, or nearly so", "least_direct_gap_with_spin_orbit_eV": 1.75}, "structure": {"cell": {"a": 6.722, "b": 16.491, "c": 6.466}, "sites": [["Fr", "8j", 0.2309, 0.1728, 0], ["Na", "4a", 0, 0, 0.25], ["Ga", "4b", 0.5, 0, 0.25], ["P", "8j", 0.1975, 0.422, 0]], "relaxed_in": "r²SCAN+rVV10", "starting_structure": "a guess, made by putting other elements into another crystal's structure, with its cell estimated from like compounds, by learned potentials and a fit to DFT's volumes"}, "ground_state": {"method": "r²SCAN+rVV10", "program": "dft", "energy_above_hull_meV_per_atom": 0, "band_gap_eV": 1.54, "band_gap_with_spin_orbit_eV": 1.54, "magnetic_order": "none"}, "run_times": {"this_property": ["HSE06 single point with band energies (12 atoms, 32 k-points, bands at 8 k-points): 15 s on 32 vCPUs (Intel Xeon).", "HSE06 single point with band energies (12 atoms, 9 k-points, bands at 2 k-points): 6 s on 16 vCPUs (Intel Xeon).", "HSE06+SOC single point with band energies (12 atoms, 9 k-points, bands at 2 k-points): 5.6 min on 32 vCPUs (Intel Xeon).", "Together these used 3.1 vCPU-hours."]}}